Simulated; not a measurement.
{"title": "Al (adatom) + Ge (top layer) → Al (top layer) + Ge (adatom), on Si(001)-2×1, with its top layer of Ge", "sort": "incorporation of an adatom", "process": "epitaxy on Si from the vapour, or its doping, pretreatment or contamination", "equation": "Al (adatom) + Ge (top layer) → Al (top layer) + Ge (adatom)", "surface": "Si(001)-2×1, with its top layer of Ge: rows of dimers, eight to a cell. It is clean.", "series": [{"series": "incorporation of an adatom, as the dopant changes (crystal: Si; face: (001)-2×1; cover: none; top layers: with its top layer of Ge)", "what_changes": "the dopant", "here": "Al"}, {"series": "incorporation of an adatom, as the top layers change (dopant: Al; crystal: Si; face: (001)-2×1; cover: none)", "what_changes": "the top layers", "here": "with its top layer of Ge"}], "method": {"slab": "The slab has 7 atomic layers, and was built at the bulk's r²SCAN+rVV10 lattice constants. Its lowest two layers are held, as is the underside's ending of H. The top's reconstruction and cover were chosen, and weren't tested against others. For this record DFT relaxed all but the 64 held atoms of the slab's 145 (AlGe₁₆Si₉₆H₃₂), in a periodic cell of 15.37 by 15.37 Å at 90° (2.36 nm²) that is 25 Å high.", "dft": "Plane-wave PAW DFT in our DFT code, with a cutoff of 510 eV (around which the plane waves fade out), the single k-point (0.25, 0.25), Gaussian smearing of 0.02 eV and a dipole correction. Structures were converged on r²SCAN+rVV10's own forces, to 0.03 eV/Å unless a doubt says otherwise, by our optimiser, in which a learned potential only chooses the next point. Each energy is then a single point with a search for lower electronic states, magnetic ones included. The values in HSE06-D3(BJ), rev-vdW-DF2 and RPBE are such single points on r²SCAN+rVV10's structures, and not those methods' own minima or saddles. RPBE has no dispersion term, so can put a state that dispersion binds, as it does a large adsorbed molecule, far too high.", "search": "Where a state's sites or forms were searched, that was done with the potential PET-MAD (PET-MAD-S 1.6, learned from r²SCAN without spin), with D3(BJ) added. DFT relaxed the lowest few, and its lowest is given, passing over any that were seen to have split or swapped atoms. A lower form may exist.", "warnings": "The optimiser's points go through the program's interface for dynamics, which can warn of a trajectory's energy whenever the search jumps to an unrelated structure. A real change of electronic state at a given structure shows against its single point, and is then listed as a doubt."}, "known_errors": ["This sort of energy hasn't been checked against measurements.", "On our structures, mostly of non-metals, VASP's single points repeated 133 of r²SCAN+rVV10's barriers to 0.008 eV on average (1% of their mean size), and 159 reaction energies to 0.012 eV (1%). A finer k-mesh moved such values by under 0.01 eV on average (under 1%), and by 0.17 eV at most.", "Energies are electronic ones, extrapolated to no smearing, with no zero-point, thermal or entropy terms and no spin–orbit coupling. They hold for this slab and coverage, and the slab's size wasn't varied for this case."], "doubts": ["Some of these results are doubtful; see the notes after them."], "values": [{"quantity": "incorporation energy", "definition": "The change in energy as an adatom of Al and one Ge atom of the top layer swap roles, which is negative where that is favoured. Each adatom is in the lowest place that was found near the site, other than those in which it enters the lattice, which can be lower. No path between the two was calculated.", "eV": {"r²SCAN+rVV10": 0.06, "HSE06-D3(BJ)": 0.03, "rev-vdW-DF2": 0.01, "RPBE": -0.04}, "agreement": "The slab's 3 methods with dispersion agree on the sign, and span 0.05 eV. RPBE, without dispersion, has the opposite sign to r²SCAN+rVV10."}], "states": {"about": "All of these are r²SCAN+rVV10's, unless a key names another method. An atom's number is its place in the cell, and a bonded neighbour is any atom within about 1.3 times the sum of the covalent radii, which at a saddle can be a mere contact. Bader's charges are left out where their basins were doubtful, and on a slab with covalent bonds between like atoms, where their signs can mislead. Löwdin's are on another scale, and are too positive by the electrons that their orbitals miss, as their mean shows. Atoms' moments are Hirshfeld's. A slab's gap and edges are those of the whole thin slab at its k-points, surface states and underside included, so they aren't the material's own. Those points omit Γ, so they can overstate even the slab's gap, and serve only to compare states. The dipole is the whole cell's, and is positive where its positive end is on top.", "each": [{"state": "Al as an adatom", "formula": "AlGe₁₆Si₉₆H₃₂", "forms_relaxed_by_dft": 7, "bonded_neighbours_Å": {"Al145": "Ge11 2.49, Ge7 2.49, Si23 2.78", "Ge11": "Si27 2.39, Si23 2.43, Al145 2.49, Ge12 2.53"}, "loewdin_charges_e": {"Al145": 0.36, "Ge11": -0.11, "mean of all atoms": 0.04}, "moments_muB": {"cell": 1.0, "Ge12": 0.54}, "gap_eV": {"r²SCAN+rVV10": 0.61, "HSE06-D3(BJ)": 0.97}, "band_edges_from_the_vacuum_eV": {"r²SCAN+rVV10": {"highest_filled": -4.95, "lowest_empty": -4.33}, "HSE06-D3(BJ)": {"highest_filled": -5.04, "lowest_empty": -4.07}}, "dipole_e_Å": 0.07, "positions_Å": "Ge7 8.50 3.84 14.89; Ge11 8.43 7.65 14.99; Ge12 10.96 7.66 14.93; Si23 7.82 5.77 13.58; Si27 7.74 9.59 13.77; Al145 7.73 5.70 16.36"}, {"state": "Al in the top layer, and the Ge atom that it displaced as an adatom nearby", "formula": "AlGe₁₆Si₉₆H₃₂", "forms_relaxed_by_dft": 8, "bonded_neighbours_Å": {"Ge145": "Ge12 2.49, Ge8 2.53, Si24 2.55", "Al11": "Si23 2.37, Si27 2.39, Ge12 2.52"}, "loewdin_charges_e": {"Ge145": 0.12, "Al11": 0.34, "mean of all atoms": 0.04}, "moments_muB": {"cell": 1.0, "Ge145": 0.38, "Ge8": 0.12}, "gap_eV": {"r²SCAN+rVV10": 0.49, "HSE06-D3(BJ)": 0.79}, "band_edges_from_the_vacuum_eV": {"r²SCAN+rVV10": {"highest_filled": -5.08, "lowest_empty": -4.59}, "HSE06-D3(BJ)": {"highest_filled": -5.2, "lowest_empty": -4.41}}, "dipole_e_Å": 0.04, "positions_Å": "Ge8 10.65 3.90 14.88; Al11 8.42 7.64 14.65; Ge12 10.89 7.64 15.12; Si23 7.67 5.54 13.84; Si24 11.45 5.85 13.55; Si27 7.75 9.78 13.84; Ge145 12.09 5.65 16.01"}]}, "notes_on_the_results": {"doubts": ["As DFT relaxed the state “Al as an adatom”, Si23–Al145 formed, and Ge8–Al145 and Ge12–Al145 parted."]}, "run_times": ["relaxations with the learned potential PET-MAD and D3(BJ), 2 runs (145 atoms): 229 to 320 s each on 8 vCPUs (AMD EPYC, Intel Xeon).", "r²SCAN+rVV10 relaxation in our DFT code, with the learned potential PET-MAD choosing the steps, 15 runs (145 atoms): 259 to 940 s each on 16 vCPUs (AMD EPYC, Intel Xeon).", "r²SCAN+rVV10 single point in our DFT code, with a search for lower electronic states, 15 runs (145 atoms): 125 to 721 s each on 16 vCPUs (AMD EPYC, AMD EPYC 9755, Intel Xeon).", "rev-vdW-DF2 single point in our DFT code, with a search for lower electronic states, 2 runs (145 atoms): 129 to 188 s each on 16 vCPUs (AMD EPYC, Intel Xeon 6975P-C).", "RPBE single point in our DFT code, with a search for lower electronic states, 2 runs (145 atoms): 87 to 103 s each on 16 vCPUs (AMD EPYC).", "HSE06-D3(BJ) single point in our DFT code, with a search for lower electronic states, 2 runs (145 atoms): 540 to 624 s each on 16 vCPUs (AMD EPYC)."]}